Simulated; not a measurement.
{"formula": "Ba2ScGaO5", "space_group": "Imma", "property": "elastic stiffness", "method": {"name": "r²SCAN, from the stresses under strains of about 1% with the atoms relaxed, at 0 K", "program": "dft", "known_error": "In our tests of r²SCAN on semiconductors and insulators without moments, the bulk modulus was typically 6% from the measured one (167 crystals), and the shear modulus 4%, mostly too high (57)."}, "notes": ["The constants are the independent ones, in Voigt's notation, with x along a and y in the plane of a and b.", "The first three moduli are a polycrystal's, as Hill's means of Reuss's and Voigt's bounds, and they give the sound speeds and the Debye temperature. The hydrostatic bulk modulus is a single crystal's, in the limit of zero pressure. The minimum conductivity is Cahill's estimate of what vibrations alone would carry in the same solid fully disordered, at high temperature, and isn't the crystal's.", "An elastically stable crystal can still have unstable vibrations.", "The remaining notes are on the crystal's structure and ground state.", "The gap in r²SCAN is typically 20 to 30% too narrow, by our tests."], "structure": {"cell": {"a": 5.903, "b": 15.39, "c": 6.053}, "sites": [["Ba", "8h", 0, 0.1185, 0.5038], ["Sc", "4a", 0, 0, 0], ["Ga", "4e", 0, 0.25, 0.0629], ["O", "4c", 0.25, 0.25, 0.25], ["O", "8g", 0.25, 0.0099, 0.25], ["O", "8h", 0, 0.1426, 0.9369]], "relaxed_in": "r²SCAN", "starting_structure": "a guess, made by putting other elements into another crystal's structure, and relaxing or resizing it with learned potentials"}, "values": {"bulk_modulus_GPa": 115, "shear_modulus_GPa": 62.5, "young_modulus_GPa": 159, "poisson_ratio": 0.27, "elastically_stable": true, "elastic_constants_GPa": {"C11": 223, "C12": 56.9, "C13": 66.4, "C22": 181, "C23": 87.3, "C33": 215, "C44": 58.4, "C55": 59.1, "C66": 62.0}, "density_g_per_cm3": 5.67, "hydrostatic_bulk_modulus_GPa": 115, "bulk_modulus_bounds_GPa": [115, 116], "shear_modulus_bounds_GPa": [61.9, 63.2], "universal_anisotropy_index": 0.11, "bulk_over_shear_modulus": 1.84, "young_moduli_along_x_y_z_GPa": [197, 142, 165], "linear_compressibilities_along_x_y_z_per_TPa": [2.9, 3.47, 2.35], "longitudinal_sound_speed_km_per_s": 5.92, "transverse_sound_speed_km_per_s": 3.32, "mean_sound_speed_km_per_s": 3.7, "debye_temperature_K": 444, "minimum_lattice_thermal_conductivity_W_per_m_K": 1.1}, "ground_state": {"method": "r²SCAN", "program": "dft", "energy_above_hull_meV_per_atom": 11, "magnetic_order": "none"}, "notes_on_the_results": {"notes": ["The remaining notes are on the crystal's structure and ground state.", "The crystal lies 11 meV per atom above another structure of this formula, one from our own calculations in space group Cmcm."]}, "run_times": {"this_property": ["r²SCAN relaxation in a fixed cell for the elastic constants, 7 runs (18 atoms, 64 k-points): from 7 s (1 step) to 19 s (5 steps) on 16 vCPUs (AMD EPYC), summing to 1.8 min."]}}